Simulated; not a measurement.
{"series": "The cleavage of hcp crystals on (0 0 0 1), with In on their sites, 1 in 4 cells", "what_changes": "the crystal", "about": "These values are gathered from the members' own records, and the series may have further members that aren't given here. A pair of members is compared in the methods that have both. The methods disagree on it if two put it in opposite orders, each by more than any stated margin, and it's otherwise too close to tell if one is within that margin. Signs are counted likewise. A percentage is null where the mean size is within the margin. Agreement between methods doesn't show that they're right.", "quantities": [{"quantity": "the change in the relaxed work of separation, in eV for each guest", "methods_and_checks": [{"for": ["Co"], "about": "The work of separation is the energy to part the crystal at a cut, per unit area, and so is the sum of the two new faces' energies. The rigid one moves the two sides apart with no atom relaxed, and the traction is its slope with the opening. The relaxed work's change for each guest is the guest's energy on the new face less that in the crystal, which is the segregation energy in Rice and Wang's theory of embrittlement. A negative one weakens the crystal. The number of guests is fixed, as in a fast fracture, and every cell is neutral. PBEsol relaxed a member in VASP 6.6.1 (a patched build), and any other functional is a single point on its structures, strained to its own lattice but for HSE06 and r²SCAN+rVV10. On the cases calculated so far, the main method missed its check against published measurements, most of them taken from abstracts or at second hand: against solutes' measured enthalpies of segregation to elements' surfaces, the sign was right in 63 of 69. The size was off by 85% (0.33 eV) at the median of 30, and typically 1.7 times the measured one, and the order was right in 87% of the pairs whose measurements differ by over 30%."}, {"for": ["Ru"], "about": "The work of separation is the energy to part the crystal at a cut, per unit area, and so is the sum of the two new faces' energies. The rigid one moves the two sides apart with no atom relaxed, and the traction is its slope with the opening. The relaxed work's change for each guest is the guest's energy on the new face less that in the crystal, which is the segregation energy in Rice and Wang's theory of embrittlement. A negative one weakens the crystal. The number of guests is fixed, as in a fast fracture, and every cell is neutral. r²SCAN relaxed a member in VASP 6.6.1 (a patched build), and any other functional is a single point on its structures, strained to its own lattice but for HSE06 and r²SCAN+rVV10. On the cases calculated so far, the main method missed its check against published measurements, most of them taken from abstracts or at second hand: against solutes' measured enthalpies of segregation to elements' surfaces, the sign was right in 63 of 69. The size was off by 85% (0.33 eV) at the median of 30, and typically 1.7 times the measured one, and the order was right in 87% of the pairs whose measurements differ by over 30%."}], "members": [{"member": "Co", "PBEsol": -2.28, "r2SCAN": -2.37, "RPBE": -2.18, "r2SCAN+rVV10": -2.38}, {"member": "Ru", "note": "From either of two starts, a single point for PBEsol's value kept under half the moments of the state that it repeats, so it may be another magnetic state's. From either of two starts, a single point for RPBE's value kept under half the moments of the state that it repeats, so it may be another magnetic state's. r²SCAN gave the host's atoms at the faces moments of up to 0.64 μB, though the crystal isn't a magnet. It tends to overstate metals' magnetism.", "r2SCAN": -2.37, "PBEsol": -2.42, "RPBE": -2.28, "r2SCAN+rVV10": -2.39}], "agreement": {"margin": 0.03, "all methods": {"on_each_member's_sign": {"agree": 2, "disagree": 0}, "on_each_pair's_order": {"agree": 0, "disagree": 0, "too_close_to_tell": 1}}, "r2SCAN against PBEsol": {"on_each_member's_sign": {"agree": 2, "disagree": 0}, "on_each_pair's_order": {"agree": 0, "disagree": 0, "too_close_to_tell": 1}, "mean_difference": -0.02, "mean_absolute_difference_as_percent_of_the_mean_size": 3.0, "mean_absolute_difference_in_changes_between_members_as_percent_of_their_mean_size": 100.0}, "RPBE against PBEsol": {"on_each_member's_sign": {"agree": 2, "disagree": 0}, "on_each_pair's_order": {"agree": 1, "disagree": 0}, "mean_difference": 0.12, "mean_absolute_difference_as_percent_of_the_mean_size": 5.1, "mean_absolute_difference_in_changes_between_members_as_percent_of_their_mean_size": 28.6}, "r2SCAN+rVV10 against PBEsol": {"on_each_member's_sign": {"agree": 2, "disagree": 0}, "on_each_pair's_order": {"agree": 0, "disagree": 0, "too_close_to_tell": 1}, "mean_difference": -0.035, "mean_absolute_difference_as_percent_of_the_mean_size": 2.8, "mean_absolute_difference_in_changes_between_members_as_percent_of_their_mean_size": 92.9}}}, {"quantity": "the change in the peak of the rigid traction, in per cent", "methods_and_checks": [{"for": ["Co"], "about": "The work of separation is the energy to part the crystal at a cut, per unit area, and so is the sum of the two new faces' energies. The rigid one moves the two sides apart with no atom relaxed, and the traction is its slope with the opening. The relaxed work's change for each guest is the guest's energy on the new face less that in the crystal, which is the segregation energy in Rice and Wang's theory of embrittlement. A negative one weakens the crystal. The number of guests is fixed, as in a fast fracture, and every cell is neutral. PBEsol relaxed a member in VASP 6.6.1 (a patched build), and any other functional is a single point on its structures, strained to its own lattice but for HSE06 and r²SCAN+rVV10. On the cases calculated so far, the main method missed its check against published measurements, most of them taken from abstracts or at second hand: against solutes' measured enthalpies of segregation to elements' surfaces, the sign was right in 63 of 69. The size was off by 85% (0.33 eV) at the median of 30, and typically 1.7 times the measured one, and the order was right in 87% of the pairs whose measurements differ by over 30%."}, {"for": ["Ru"], "about": "The work of separation is the energy to part the crystal at a cut, per unit area, and so is the sum of the two new faces' energies. The rigid one moves the two sides apart with no atom relaxed, and the traction is its slope with the opening. The relaxed work's change for each guest is the guest's energy on the new face less that in the crystal, which is the segregation energy in Rice and Wang's theory of embrittlement. A negative one weakens the crystal. The number of guests is fixed, as in a fast fracture, and every cell is neutral. r²SCAN relaxed a member in VASP 6.6.1 (a patched build), and any other functional is a single point on its structures, strained to its own lattice but for HSE06 and r²SCAN+rVV10. On the cases calculated so far, the main method missed its check against published measurements, most of them taken from abstracts or at second hand: against solutes' measured enthalpies of segregation to elements' surfaces, the sign was right in 63 of 69. The size was off by 85% (0.33 eV) at the median of 30, and typically 1.7 times the measured one, and the order was right in 87% of the pairs whose measurements differ by over 30%."}], "members": [{"member": "Co", "PBEsol": -16.3, "r2SCAN": -23.8, "RPBE": -20.2, "r2SCAN+rVV10": -22.6}, {"member": "Ru", "note": "From either of two starts, a single point for PBEsol's value kept under half the moments of the state that it repeats, so it may be another magnetic state's. From either of two starts, a single point for RPBE's value kept under half the moments of the state that it repeats, so it may be another magnetic state's. r²SCAN gave the host's atoms at the faces moments of up to 0.64 μB, though the crystal isn't a magnet. It tends to overstate metals' magnetism.", "r2SCAN": -18.1, "PBEsol": -16.8, "RPBE": -18.3, "r2SCAN+rVV10": -17.3}], "agreement": {"margin": 1.0, "all methods": {"on_each_member's_sign": {"agree": 2, "disagree": 0}, "on_each_pair's_order": {"agree": 0, "disagree": 0, "too_close_to_tell": 1}}, "r2SCAN against PBEsol": {"on_each_member's_sign": {"agree": 2, "disagree": 0}, "on_each_pair's_order": {"agree": 0, "disagree": 0, "too_close_to_tell": 1}, "mean_difference": -4.4, "mean_absolute_difference_as_percent_of_the_mean_size": 26.6, "mean_absolute_difference_in_changes_between_members_as_percent_of_their_mean_size": null}, "RPBE against PBEsol": {"on_each_member's_sign": {"agree": 2, "disagree": 0}, "on_each_pair's_order": {"agree": 0, "disagree": 0, "too_close_to_tell": 1}, "mean_difference": -2.7, "mean_absolute_difference_as_percent_of_the_mean_size": 16.3, "mean_absolute_difference_in_changes_between_members_as_percent_of_their_mean_size": null}, "r2SCAN+rVV10 against PBEsol": {"on_each_member's_sign": {"agree": 2, "disagree": 0}, "on_each_pair's_order": {"agree": 0, "disagree": 0, "too_close_to_tell": 1}, "mean_difference": -3.4, "mean_absolute_difference_as_percent_of_the_mean_size": 20.5, "mean_absolute_difference_in_changes_between_members_as_percent_of_their_mean_size": null}}}]}